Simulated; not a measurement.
{"formula": "LaY2Ir7Cu2", "space_group": "R-3m", "property": "plasma frequency and Fermi velocity", "method": {"name": "r²SCAN", "program": "The DFT code and BoltzTraP2 26.3.1", "known_error": "In our tests on 28 metals, its plasma frequencies missed the measured ones by 13% in the median and were mostly too high, most of all in the magnets Fe and FeSn, at 1.7 and 2.6 times the measured."}, "notes": ["BoltzTraP2 interpolated the bands from 826 irreducible k-points. The sums over the Fermi surface are at 300 K, without spin–orbit coupling. The plasma frequency is Drude's, unscreened. All electrons are taken to have one mean free path λ, which isn't calculated. Correlations that make electrons heavier are left out."], "structure": {"cell": {"a": 5.33, "c": 25.268}, "sites": [["La", "3a", 0, 0, 0], ["Y", "6c", 0, 0, 0.1409], ["Ir", "3b", 0, 0, 0.5], ["Ir", "18h", 0.1641, 0.8359, 0.2507], ["Cu", "6c", 0, 0, 0.3344]], "relaxed_in": "r²SCAN", "starting_structure": "a guess, made by putting other elements into another crystal's structure, and relaxing or resizing it with learned potentials"}, "values": {"plasma_frequency_eV": 2.53, "rms_fermi_velocity_1e5_m_per_s": 2.67, "resistivity_times_mean_free_path_1e-16_ohm_m2": 22.1, "lowest_plasma_frequency_eV": 1.84, "highest_plasma_frequency_eV": 2.81, "resistivity_times_mean_free_path_along_best_axis_1e-16_ohm_m2": 18.1, "resistivity_times_mean_free_path_along_worst_axis_1e-16_ohm_m2": 39.9}, "ground_state": {"method": "r²SCAN", "program": "dft", "energy_above_hull_meV_per_atom": 0, "magnetic_order": "none"}, "notes_on_the_results": {"notes": ["The plasma frequency is 2.81 eV in the ab plane and 1.84 along c, with a root mean square of 2.53. On their own k-mesh, these sums have 0.59 states per eV and atom at the Fermi level.", "The resistivity times λ is 18.1 × 10⁻¹⁶ Ω m² in the ab plane and 39.9 along c, with a harmonic mean of 22.1."]}, "run_times": {"this_property": ["r²SCAN single point with band energies (12 atoms, 256 k-points, bands at 48 k-points): 27 s on 4 vCPUs (AMD EPYC).", "r²SCAN single point with band energies, 6 runs (12 atoms, 256 k-points): from 13 s (bands at 132 k-points) to 35 s (bands at 826 k-points) on 16 vCPUs (AMD EPYC), summing to 2.2 min.", "BoltzTraP2, band interpolation and Boltzmann transport, 4 runs (12 atoms, 9 bands): from 3 s (48 irreducible k-points) to 5 s (826 irreducible k-points) on 4 vCPUs (AMD EPYC), summing to 14 s.", "Together these used 38 vCPU-minutes."]}}